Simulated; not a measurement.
{"material": "amorphous Si₆₉Y₃₁ oxide", "family": "silicate, aluminate and oxynitride glasses", "design": {"Al": 0, "Mg": 0, "Sr": 0, "La": 0, "Y": 31, "Sc": 0, "Ta": 0, "Ti": 0, "nitrogen": 0}, "nominal_atomic_percent": {"Si": 24.25, "Y": 10.9, "O": 64.85}, "method": "One small cell of this glass, which a learned potential quenched from the melt. r²SCAN in the DFT code relaxed the atoms without spin, in a cell whose volume the potential had set, and HSE06 was run on the result. A gap lies between a cell's highest filled and lowest empty levels at Γ, so tail and defect states count. The formation energy is from the elements' crystals and O₂ and N₂ molecules, with no correction. The quench is many orders of magnitude faster than any real melt's, and the glass has no hydrogen or pores, so a deposited film may be denser or lighter. This composition may crystallise or unmix when it is really melted.", "check_against_measurements": "None of these values has been checked against measurements.", "atoms_in_the_cell": {"O": 50, "Si": 19, "Y": 8}, "shows_crystalline_order": false, "formation_energy_ev_per_atom": -3.159, "r2scan_gap_ev": 4.753, "hse06_gap_ev": 5.843, "relaxation": {"converged": true, "steps": 8, "energy_change_ev": -0.104, "largest_force_left_ev_per_angstrom": 0.023}, "structure_from_the_learned_potential": {"cubic_cell_side_angstrom": 10.325, "positions_angstrom": {"O": [[7.85, 6.893, 5.007], [1.594, 2.77, 0.076], [0.58, 3.243, 4.091], [7.623, 2.388, 7.35], [4.606, 0.659, 2.644], [2.076, 9.995, 2.657], [9.842, 2.93, 1.492], [1.228, 4.788, 8.245], [7.622, 9.239, 3.645], [1.161, 9.591, 7.692], [7.213, 0.804, 9.529], [5.335, 2.571, 8.417], [9.562, 3.739, 9.337], [6.226, 6.687, 0.889], [5.639, 0.749, 6.363], [6.132, 8.584, 5.802], [5.576, 5.908, 6.413], [5.608, 3.154, 3.116], [3.861, 9.347, 7.236], [5.564, 3.292, 5.946], [5.732, 7.46, 3.406], [7.766, 9.334, 0.983], [3.186, 10.259, 9.441], [3.412, 4.478, 7.07], [9.201, 9.518, 9.066], [9.728, 5.81, 3.11], [8.817, 6.618, 0.691], [3.814, 4.438, 4.617], [3.111, 3.248, 2.289], [4.013, 9.537, 4.693], [4.106, 7.965, 1.259], [0.522, 8.57, 4.299], [10.18, 2.96, 6.915], [8.446, 2.346, 4.892], [9.778, 10.254, 2.467], [2.668, 1.432, 4.367], [7.278, 1.227, 2.373], [6.655, 8.522, 8.95], [4.43, 5.504, 2.332], [9.317, 8.147, 6.909], [0.661, 5.246, 0.812], [7.2, 5.347, 9.187], [9.16, 5.384, 7.07], [5.387, 2.208, 0.684], [2.648, 1.518, 7.451], [0.567, 7.838, 1.764], [3.134, 6.753, 8.522], [7.552, 4.34, 1.25], [9.383, 0.494, 6.692], [1.686, 6.212, 6.176]], "Si": [[4.926, 9.656, 6.023], [0.308, 3.723, 0.299], [2.387, 5.754, 7.534], [10.125, 6.386, 1.641], [3.372, 0.194, 3.605], [7.672, 9.613, 9.679], [2.607, 10.284, 7.893], [6.869, 7.998, 4.405], [7.455, 5.748, 0.421], [8.106, 10.098, 2.354], [9.844, 9.507, 7.568], [6.004, 2.191, 7.014], [5.072, 6.948, 2.013], [5.708, 1.785, 2.205], [4.702, 4.657, 6.026], [0.644, 9.097, 2.82], [4.228, 4.09, 3.043], [10.051, 4.33, 7.86], [8.903, 1.998, 6.363]], "Y": [[7.183, 2.906, 9.751], [1.349, 2.071, 2.495], [4.372, 8.23, 9.49], [7.368, 6.798, 7.342], [10.117, 6.835, 5.268], [1.978, 2.992, 5.727], [3.577, 2.125, 9.672], [8.789, 3.708, 3.259]]}}, "structure_relaxed_by_dft": {"cubic_cell_side_angstrom": 10.325, "positions_angstrom": {"O": [[7.859, 6.903, 5.024], [1.591, 2.813, 0.084], [0.6, 3.296, 4.103], [7.609, 2.335, 7.323], [4.569, 0.645, 2.637], [2.049, 10.028, 2.64], [9.849, 2.988, 1.515], [1.235, 4.753, 8.231], [7.657, 9.226, 3.65], [1.194, 9.553, 7.701], [7.332, 0.817, 9.58], [5.333, 2.54, 8.416], [9.542, 3.754, 9.344], [6.157, 6.703, 0.81], [5.577, 0.772, 6.317], [6.127, 8.621, 5.777], [5.555, 5.946, 6.426], [5.591, 3.103, 3.14], [3.867, 9.329, 7.234], [5.6, 3.338, 5.962], [5.777, 7.451, 3.381], [7.772, 9.287, 0.99], [3.208, 10.236, 9.455], [3.428, 4.467, 7.077], [9.24, 9.476, 9.083], [9.73, 5.837, 3.084], [8.769, 6.625, 0.68], [3.82, 4.438, 4.627], [3.117, 3.251, 2.282], [3.969, 9.527, 4.683], [4.056, 7.945, 1.324], [0.525, 8.605, 4.275], [10.169, 2.953, 6.904], [8.486, 2.31, 4.872], [9.766, 10.28, 2.45], [2.653, 1.452, 4.362], [7.241, 1.186, 2.355], [6.677, 8.545, 8.949], [4.499, 5.464, 2.338], [9.346, 8.14, 6.903], [0.643, 5.287, 0.781], [7.186, 5.354, 9.172], [9.164, 5.375, 7.065], [5.365, 2.198, 0.69], [2.651, 1.498, 7.482], [0.522, 7.881, 1.725], [3.154, 6.71, 8.559], [7.503, 4.361, 1.256], [9.414, 0.478, 6.715], [1.699, 6.213, 6.187]], "Si": [[4.897, 9.657, 6.006], [0.302, 3.764, 0.297], [2.396, 5.74, 7.545], [10.095, 6.422, 1.606], [3.337, 0.202, 3.605], [7.718, 9.607, 9.69], [2.63, 10.26, 7.909], [6.879, 8.007, 4.411], [7.419, 5.749, 0.406], [8.1, 10.082, 2.35], [9.877, 9.487, 7.588], [5.993, 2.184, 6.993], [5.076, 6.934, 2.017], [5.684, 1.759, 2.208], [4.707, 4.685, 6.034], [0.624, 9.118, 2.795], [4.236, 4.063, 3.061], [10.04, 4.316, 7.86], [8.906, 1.967, 6.354]], "Y": [[7.168, 2.899, 9.763], [1.338, 2.11, 2.503], [4.402, 8.174, 9.561], [7.395, 6.793, 7.357], [10.156, 6.86, 5.256], [1.982, 2.995, 5.738], [3.557, 2.127, 9.662], [8.793, 3.76, 3.262]]}}, "run_times": ["a learned potential's quench at 7 K/ps in LAMMPS, 4 melts to a run, 4 runs (401 atoms): 2,672 to 4,375 s each on 4 vCPUs (AMD EPYC, Intel Xeon).", "a learned potential's quench of 6 small cells in LAMMPS (77 atoms): 203 s on 4 vCPUs (AMD EPYC).", "r²SCAN relaxation, 6 runs (77 to 82 atoms): 30 to 99 s each on 16 vCPUs (AMD EPYC, Intel Xeon).", "r²SCAN single point, 6 runs (77 to 82 atoms): 4 to 7 s each on 16 vCPUs (AMD EPYC, Intel Xeon).", "HSE06 single point, 6 runs (77 to 82 atoms): 12 to 34 s each on 16 vCPUs (AMD EPYC, Intel Xeon)."]}